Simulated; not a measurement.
{"title": "Ordered monolayers of R–COOH (R = 11-aminoundecyl) on bare W(110)", "method": "Plane-wave PAW DFT in VASP 6.6.1, at 0 K with no vibrations. rev-vdW-DF2 relaxed the structures, and r²SCAN+rVV10, optB88-vdW and BEEF-vdW are single points on those. The three vdW-DFs use VASP's recommended PAW datasets at 500 eV, and r²SCAN+rVV10 harder ones at 600 eV. The single points have real-space projectors, a dipole correction and on a metal a finer mesh of k-points than the relaxations. Smearing is Gaussian, of 0.15 eV on a metal and otherwise 0.03, and energies are extrapolated to none. At each density, rigid molecules with extended chains were packed from random starts, the learned potential PET-MAD-S with D3 relaxed and varied the best of those, and DFT relaxed the lowest few. The free molecule is the lowest of up to four conformers, with its chain extended. A second search on the potential began from the lowest arrangements of the heads and their protons that it had found with ethyl tails.", "known_errors": "This kind of calculation missed our marks against measured monolayers, each of which was compared at its measured density, or else at the one with the lowest energy per molecule. For 33 layers the change of work function was off by 0.5 to 0.6 eV (69 to 87%, by the functional), mostly too negative, which is about as poor as guessing one value. Only 8 of those were measured from a clean face, and there rev-vdW-DF2 was off by 0.4 eV (56%). The tilts of 22 were off by 23° (109%), mostly too large. The thicknesses of 13 were off by 18%, and the densities of 18 by 19%, both mostly too small. The energies are unchecked. A second, harder search of 55 random layers found a packing over 0.1 eV lower for 3 of them, by up to 0.3 eV (16%). It moved their changes of work function, which depend strongly on the packing, by about 0.14 eV (12%) on average, and by up to 1.6 eV. Finer k-points moved 16 layers' energies by at most 0.02 eV (0.3% on average). The layer is a perfect crystal with at most three molecules in its cell, on a flat face. So small a cell can space the heads unevenly, which overstates a layer's crowding. A real layer has disordered chains, domains and pinholes, and may rebuild the face, as thiolates do on Cu, Ag and Au by binding adatoms. The search started from the stated form of the head, with acidic protons free to move, so another form may be lower. No barrier to forming the layer, or to its falling apart, was calculated. The energies leave out the entropy that a gas loses on binding, and any solvent, so they don't by themselves say which density forms. ", "face": {"name": "bare W(110)", "made": "The slab was cut from the bulk crystal, with 4 atomic layers. The lowest 2 are held at the bulk's places. It keeps the lattice constants of r²SCAN+rVV10, and was relaxed again in each layer's own cell."}, "molecule": {"formula": "C₁₂H₂₅NO₂", "smiles": "OC(=O)CCCCCCCCCCCN", "R": "11-aminoundecyl"}, "equation": "R–COOH → RCOO* + ½ H₂", "notation": "* marks what is on the face, and a negative energy is downhill from the clean face and the gas. A tilt is from the face's normal, and the thickness runs from the clean face's highest atom to each molecule's highest, both other than H, and is averaged over the cell's molecules. The change of work function is that of the vacuum level over the face, against that under the slab.", "layers": [{"molecules_per_nm²": 4.72, "area_per_molecule_Å²": 21.2, "molecules_in_the_cell": 1, "k_points": "9×10", "energy_of_the_equation_per_molecule_eV": {"rev-vdW-DF2": -3.18, "r²SCAN+rVV10": -3.34, "optB88-vdW": -3.58, "BEEF-vdW": -2.39}, "energy_per_area_in_rev-vdW-DF2_eV_per_nm²": -15.0, "change_of_work_function_eV": {"rev-vdW-DF2": -1.96, "r²SCAN+rVV10": -2.08, "optB88-vdW": -1.87, "BEEF-vdW": -1.82}, "work_function_of_the_clean_slab_eV": {"rev-vdW-DF2": 5.07, "r²SCAN+rVV10": 5.02, "optB88-vdW": 5.07, "BEEF-vdW": 5.07}, "tilt_of_each_tail_degrees": [35], "thickness_Å": 14.3, "gauche_bonds_within_the_cell's_tails": 0, "each_molecule's_bonds_to_the_face_Å": ["O–W 2.14, O–W 2.17, O–W 2.20, O–W 2.21, C–W 2.31, C–W 2.63"], "packings_relaxed_with_the_potential": 227, "DFT's_other_packings_above_it_eV_per_molecule": [0.04, 0.05, 0.07], "notes_on_the_results": {"doubts": ["A carboxylate has bent over, and binds through its carbon too, with two single C–O bonds. Its dipole is unlike the upright form's."]}}, {"molecules_per_nm²": 4.04, "area_per_molecule_Å²": 24.7, "molecules_in_the_cell": 2, "k_points": "4×9", "energy_of_the_equation_per_molecule_eV": {"rev-vdW-DF2": -3.1, "r²SCAN+rVV10": -3.24, "optB88-vdW": -3.52, "BEEF-vdW": -2.56}, "energy_per_area_in_rev-vdW-DF2_eV_per_nm²": -12.5, "change_of_work_function_eV": {"rev-vdW-DF2": -2.22, "r²SCAN+rVV10": -2.35, "optB88-vdW": -2.16, "BEEF-vdW": -2.1}, "work_function_of_the_clean_slab_eV": {"rev-vdW-DF2": 5.12, "r²SCAN+rVV10": 5.02, "optB88-vdW": 5.07, "BEEF-vdW": 5.07}, "tilt_of_each_tail_degrees": [41, 44], "thickness_Å": 13.4, "gauche_bonds_within_the_cell's_tails": 0, "each_molecule's_bonds_to_the_face_Å": ["O–W 2.15, O–W 2.16, O–W 2.18, O–W 2.19, C–W 2.25, C–W 2.65", "O–W 2.08, O–W 2.11"], "packings_relaxed_with_the_potential": 234, "DFT's_other_packings_above_it_eV_per_molecule": [0.0, 0.04, 0.13], "notes_on_the_results": {"doubts": ["A carboxylate has bent over, and binds through its carbon too, with two single C–O bonds. Its dipole is unlike the upright form's."]}}, {"molecules_per_nm²": 3.54, "area_per_molecule_Å²": 28.3, "molecules_in_the_cell": 1, "k_points": "8×8", "energy_of_the_equation_per_molecule_eV": {"rev-vdW-DF2": -3.22, "r²SCAN+rVV10": -3.34, "optB88-vdW": -3.61, "BEEF-vdW": -2.47}, "energy_per_area_in_rev-vdW-DF2_eV_per_nm²": -11.4, "change_of_work_function_eV": {"rev-vdW-DF2": -2.01, "r²SCAN+rVV10": -2.15, "optB88-vdW": -1.94, "BEEF-vdW": -1.87}, "work_function_of_the_clean_slab_eV": {"rev-vdW-DF2": 5.07, "r²SCAN+rVV10": 5.02, "optB88-vdW": 5.06, "BEEF-vdW": 5.06}, "tilt_of_each_tail_degrees": [52], "thickness_Å": 11.4, "gauche_bonds_within_the_cell's_tails": 0, "each_molecule's_bonds_to_the_face_Å": ["O–W 2.16, O–W 2.16, O–W 2.20, O–W 2.23, C–W 2.25, C–W 2.66"], "packings_relaxed_with_the_potential": 238, "DFT's_other_packings_above_it_eV_per_molecule": [0.02, 0.03], "notes_on_the_results": {"doubts": ["A carboxylate has bent over, and binds through its carbon too, with two single C–O bonds. Its dipole is unlike the upright form's."]}}], "between_the_densities": {"molecules_per_nm²_with_the_lowest_energy_per_molecule": {"rev-vdW-DF2": 3.54, "r²SCAN+rVV10": 3.54, "optB88-vdW": 3.54, "BEEF-vdW": 4.04}, "one_density_is_within_0.05_eV_of_the_lowest_in_every_method": false, "energy_of_each_added_molecule_eV": {"from 3.54 to 4.04 per nm²": {"rev-vdW-DF2": -2.3, "r²SCAN+rVV10": -2.6, "optB88-vdW": -3.0, "BEEF-vdW": -3.2}, "from 4.04 to 4.72 per nm²": {"rev-vdW-DF2": -3.6, "r²SCAN+rVV10": -3.9, "optB88-vdW": -3.9, "BEEF-vdW": -1.4}}, "note": "An added molecule's energy is a small difference between two layers, which magnifies their errors several times."}, "structure_of_one_layer": {"molecules_per_nm²": 4.72, "cell_Å": [[0.913, 5.162, 0.0], [-3.65, 2.581, 0.0], [0.0, 0.0, 42.0]], "atoms_Å": ["W -2.74 3.87 1.00 held", "W -1.83 5.16 3.24 held", "W -1.82 1.29 5.51", "W -0.96 2.62 7.66", "W 0.00 3.87 1.00 held", "W 0.00 0.00 3.24 held", "W -2.75 3.86 5.48", "W -1.81 5.15 7.62", "W -1.83 1.29 1.00 held", "W -0.91 2.58 3.24 held", "W 0.01 3.88 5.47", "W -3.69 2.55 7.82", "O -3.01 1.16 9.38", "C -1.90 1.97 9.66", "O -0.67 1.37 9.40", "C -2.03 2.58 11.03", "C -0.89 3.47 11.53", "C -1.16 3.90 12.98", "C -0.06 4.74 13.62", "C -0.36 5.11 15.07", "C 0.73 5.95 15.73", "C 0.43 6.29 17.19", "C 1.51 7.14 17.86", "C 1.24 7.45 19.33", "C 2.29 8.37 19.95", "C 2.03 8.66 21.42", "N 3.00 9.65 21.92", "H -2.15 1.73 11.73", "H -2.98 3.14 11.06", "H 0.07 2.94 11.46", "H -0.80 4.36 10.87", "H -2.12 4.46 13.02", "H -1.32 2.99 13.59", "H 0.90 4.19 13.57", "H 0.10 5.66 13.03", "H -1.33 5.65 15.12", "H -0.52 4.18 15.66", "H 0.87 6.89 15.16", "H 1.69 5.41 15.67", "H -0.54 6.81 17.26", "H 0.30 5.35 17.77", "H 2.49 6.62 17.77", "H 1.63 8.08 17.29", "H 0.24 7.92 19.42", "H 1.20 6.50 19.90", "H 2.33 9.33 19.40", "H 3.29 7.91 19.84", "H 1.01 9.09 21.54", "H 2.04 7.70 21.98", "H 2.90 9.77 22.94", "H 3.95 9.32 21.77"]}, "run_times": ["rev-vdW-DF2 relaxation of a molecule in VASP, with the learned potential PET-MAD-S choosing the steps, 4 runs (40 atoms): 413 to 710 s each on 32 vCPUs (AMD EPYC).", "single points of a molecule in VASP, in rev-vdW-DF2, optB88-vdW, BEEF-vdW (40 atoms): 403 s on 32 vCPUs (AMD EPYC).", "single points of a molecule in VASP, in r²SCAN+rVV10 (40 atoms): 437 s on 32 vCPUs (AMD EPYC).", "rev-vdW-DF2 relaxation of a molecule in VASP, with the learned potential PET-MAD-S choosing the steps (2 atoms): 160 s on 8 vCPUs (AMD EPYC).", "single points of a molecule in VASP, in rev-vdW-DF2, optB88-vdW, BEEF-vdW (2 atoms): 206 s on 8 vCPUs (AMD EPYC).", "single points of a molecule in VASP, in r²SCAN+rVV10 (2 atoms): 183 s on 8 vCPUs (AMD EPYC).", "search over packings with the learned potential PET-MAD-S and D3, 12 runs (22 to 55 atoms): 102 to 534 s each on 16 vCPUs (AMD EPYC, Intel Xeon).", "rev-vdW-DF2 relaxation in VASP, with the learned potential PET-MAD-S choosing the steps, 11 runs (51 to 106 atoms): 928 to 4,307 s each on 32 vCPUs (AMD EPYC).", "rev-vdW-DF2 relaxation in VASP, with the learned potential PET-MAD-S choosing the steps, 9 runs (12 to 28 atoms): 760 to 3,917 s each on 16 vCPUs (AMD EPYC, Intel Xeon).", "single points in VASP, in rev-vdW-DF2, optB88-vdW, BEEF-vdW, 6 runs (51 to 106 atoms): 1,871 to 5,023 s each on 32 vCPUs (AMD EPYC).", "single points in VASP, in r²SCAN+rVV10, 6 runs (12 to 106 atoms): 3,401 to 7,220 s each on 32 vCPUs (AMD EPYC, Intel Xeon).", "single points in VASP, in rev-vdW-DF2, with spin, 3 runs (51 to 106 atoms): 698 to 1,238 s each on 32 vCPUs (AMD EPYC).", "single points in VASP, in rev-vdW-DF2, optB88-vdW, BEEF-vdW, 6 runs (12 to 28 atoms): 2,171 to 5,491 s each on 16 vCPUs (AMD EPYC).", "search over packings with the learned potential PET-MAD-S and D3, 6 runs (48 to 106 atoms): 257 to 712 s each on 32 vCPUs (AMD EPYC, Intel Xeon)."]}